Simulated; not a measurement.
{"title": "Ordered monolayers of R–Si(OH)₃ (R = octadecyl) on hydroxylated α-Al₂O₃(0001), with 15.3 bridging OH per nm²", "method": "Plane-wave PAW DFT in VASP 6.6.1, at 0 K with no vibrations. rev-vdW-DF2 relaxed the structures, and r²SCAN+rVV10, optB88-vdW and BEEF-vdW are single points on those. The three vdW-DFs use VASP's recommended PAW datasets at 500 eV, and r²SCAN+rVV10 harder ones at 600 eV. The single points have real-space projectors, a dipole correction and on a metal a finer mesh of k-points than the relaxations. Smearing is Gaussian, of 0.15 eV on a metal and otherwise 0.03, and energies are extrapolated to none. At each density, rigid molecules with extended chains were packed from random starts, the learned potential PET-MAD-S with D3 relaxed and varied the best of those, and DFT relaxed the lowest few. The free molecule is the lowest of up to four conformers, with its chain extended.", "known_errors": "This kind of calculation missed our marks against measured monolayers, each of which was compared at its measured density, or else at the one with the lowest energy per molecule. For 33 layers the change of work function was off by 0.5 to 0.6 eV (69 to 87%, by the functional), mostly too negative, which is about as poor as guessing one value. Only 8 of those were measured from a clean face, and there rev-vdW-DF2 was off by 0.4 eV (56%). The tilts of 22 were off by 23° (109%), mostly too large. The thicknesses of 13 were off by 18%, and the densities of 18 by 19%, both mostly too small. The energies are unchecked. A second, harder search of 55 random layers found a packing over 0.1 eV lower for 3 of them, by up to 0.3 eV (16%). It moved their changes of work function, which depend strongly on the packing, by about 0.14 eV (12%) on average, and by up to 1.6 eV. Finer k-points moved 16 layers' energies by at most 0.02 eV (0.3% on average). The layer is a perfect crystal with at most three molecules in its cell, on a flat face. So small a cell can space the heads unevenly, which overstates a layer's crowding. A real layer has disordered chains, domains and pinholes, and may rebuild the face, as thiolates do on Cu, Ag and Au by binding adatoms. The search started from the stated form of the head, with acidic protons free to move, so another form may be lower. No barrier to forming the layer, or to its falling apart, was calculated. The energies leave out the entropy that a gas loses on binding, and any solvent, so they don't by themselves say which density forms. Its silanols aren't condensed with each other, as a real silane layer's partly are.", "face": {"name": "hydroxylated α-Al₂O₃(0001), with 15.3 bridging OH per nm²", "made": "The slab was cut from the bulk crystal, with 4 Al–O₃–Al layers, of which the lowest is held. Each outer Al was replaced by three H. Its back is bare and relaxed. It keeps the lattice constants of r²SCAN+rVV10, and was relaxed again in each layer's own cell."}, "molecule": {"formula": "C₁₈H₄₀O₃Si", "smiles": "O[Si](O)(O)CCCCCCCCCCCCCCCCCC", "R": "octadecyl"}, "equation": "O–H* + R–Si(OH)₃ → O–Si(OH)₂R* + H₂O", "notation": "* marks what is on the face, and a negative energy is downhill from the clean face and the gas. A tilt is from the face's normal, and the thickness runs from the clean face's highest atom to each molecule's highest, both other than H, and is averaged over the cell's molecules. The change of work function is that of the vacuum level over the face, against that under the slab. It leaves out band bending.", "layers": [{"molecules_per_nm²": 5.11, "area_per_molecule_Å²": 19.6, "molecules_in_the_cell": 1, "k_points": "4×4", "energy_of_the_equation_per_molecule_eV": {"rev-vdW-DF2": -1.3, "r²SCAN+rVV10": -1.35, "optB88-vdW": -2.02, "BEEF-vdW": -0.31}, "energy_per_area_in_rev-vdW-DF2_eV_per_nm²": -6.6, "change_of_work_function_eV": {"rev-vdW-DF2": 0.96, "r²SCAN+rVV10": 1.03, "optB88-vdW": 0.96, "BEEF-vdW": 0.99}, "tilt_of_each_tail_degrees": [29], "thickness_Å": 22.6, "gauche_bonds_within_the_cell's_tails": 0, "each_molecule's_bonds_to_the_face_Å": ["Si–O 1.66"], "packings_relaxed_with_the_potential": 80, "DFT's_other_packings_above_it_eV_per_molecule": [0.06, 0.09]}, {"molecules_per_nm²": 3.41, "area_per_molecule_Å²": 29.3, "molecules_in_the_cell": 2, "k_points": "3×3", "energy_of_the_equation_per_molecule_eV": {"rev-vdW-DF2": -1.81, "r²SCAN+rVV10": -1.83, "optB88-vdW": -2.49, "BEEF-vdW": -1.18}, "energy_per_area_in_rev-vdW-DF2_eV_per_nm²": -6.2, "change_of_work_function_eV": {"rev-vdW-DF2": 1.0, "r²SCAN+rVV10": 1.05, "optB88-vdW": 1.0, "BEEF-vdW": 1.01}, "tilt_of_each_tail_degrees": [51, 51], "thickness_Å": 17.2, "gauche_bonds_within_the_cell's_tails": 0, "each_molecule's_bonds_to_the_face_Å": ["Si–O 1.66", "Si–O 1.66"], "packings_relaxed_with_the_potential": 80, "DFT's_other_packings_above_it_eV_per_molecule": [0.04, 0.09]}], "between_the_densities": {"molecules_per_nm²_with_the_lowest_energy_per_molecule": {"rev-vdW-DF2": 3.41, "r²SCAN+rVV10": 3.41, "optB88-vdW": 3.41, "BEEF-vdW": 3.41}, "one_density_is_within_0.05_eV_of_the_lowest_in_every_method": true, "energy_of_each_added_molecule_eV": {"from 3.41 to 5.11 per nm²": {"rev-vdW-DF2": -0.3, "r²SCAN+rVV10": -0.4, "optB88-vdW": -1.1, "BEEF-vdW": 1.4}}, "note": "An added molecule's energy is a small difference between two layers, which magnifies their errors several times."}, "structure_of_one_layer": {"molecules_per_nm²": 5.11, "cell_Å": [[4.491, -1.556, 0.0], [-0.898, 4.668, 0.0], [0.0, 0.0, 54.0]], "atoms_Å": ["Al 0.00 0.00 1.00 held", "O 2.92 -0.97 1.14 held", "O 3.87 1.45 1.14 held", "O 1.30 1.07 1.14 held", "Al 0.90 2.59 2.00 held", "Al 2.70 0.52 2.30", "O 0.62 4.04 3.31", "O -0.22 1.63 3.30", "O 2.30 2.12 3.29", "Al -0.90 4.67 4.18", "Al 0.90 2.60 4.64", "O 3.85 1.68 5.51", "O 1.14 0.97 5.50", "O 2.22 3.57 5.50", "Al 2.71 0.51 6.42", "Al 4.50 -1.55 6.80", "O 2.58 2.08 7.92", "O 1.59 -0.44 7.54", "H 1.84 -0.49 8.50", "O 4.14 0.06 7.59", "H 0.34 2.32 7.49", "Si 2.22 2.08 9.54", "O 0.91 1.12 9.82", "O 1.75 3.66 9.81", "C 3.36 1.68 10.97", "C 2.62 1.37 12.29", "C 3.59 0.81 13.33", "C 2.96 0.48 14.68", "C 3.95 -0.20 15.63", "C 3.38 -0.59 16.99", "C 4.40 -1.29 17.88", "C 3.87 -1.71 19.25", "C 4.92 -2.43 20.09", "C 4.43 -2.87 21.47", "C 5.50 -3.59 22.29", "C 5.04 -4.03 23.67", "C 6.13 -4.74 24.47", "C 5.68 -5.17 25.87", "C 6.78 -5.87 26.67", "C 6.34 -6.29 28.07", "C 7.45 -6.98 28.87", "C 7.01 -7.37 30.28", "H 0.18 1.27 9.16", "H 1.18 3.81 10.59", "H 4.03 0.83 10.75", "H 3.97 2.58 11.13", "H 1.81 0.64 12.13", "H 2.13 2.28 12.68", "H 4.42 1.53 13.48", "H 4.06 -0.10 12.92", "H 2.56 1.40 15.15", "H 2.09 -0.19 14.53", "H 4.82 0.46 15.78", "H 4.35 -1.11 15.14", "H 2.50 -1.24 16.85", "H 3.00 0.32 17.51", "H 4.78 -2.19 17.34", "H 5.28 -0.63 18.01", "H 3.50 -0.82 19.79", "H 2.99 -2.37 19.12", "H 5.80 -1.77 20.21", "H 5.29 -3.32 19.54", "H 3.55 -3.53 21.36", "H 4.07 -1.99 22.03", "H 5.86 -4.47 21.72", "H 6.38 -2.92 22.39", "H 4.68 -3.15 24.24", "H 4.17 -4.70 23.57", "H 7.01 -4.07 24.56", "H 6.48 -5.62 23.91", "H 4.81 -5.84 25.78", "H 5.32 -4.29 26.43", "H 7.13 -6.76 26.11", "H 7.66 -5.19 26.74", "H 5.99 -5.40 28.63", "H 5.47 -6.97 28.00", "H 7.79 -7.87 28.32", "H 8.32 -6.30 28.92", "H 6.14 -8.04 30.25", "H 7.82 -7.88 30.83", "H 6.72 -6.48 30.86"]}, "run_times": ["rev-vdW-DF2 relaxation of a molecule in VASP, with the learned potential PET-MAD-S choosing the steps, 2 runs (62 atoms): 624 to 1,097 s each on 32 vCPUs (AMD EPYC, Intel Xeon).", "single points of a molecule in VASP, in rev-vdW-DF2, optB88-vdW, BEEF-vdW (62 atoms): 635 s on 32 vCPUs (AMD EPYC).", "single points of a molecule in VASP, in r²SCAN+rVV10 (62 atoms): 420 s on 32 vCPUs (AMD EPYC).", "rev-vdW-DF2 relaxation of a molecule in VASP, with the learned potential PET-MAD-S choosing the steps (3 atoms): 206 s on 8 vCPUs (AMD EPYC).", "single points of a molecule in VASP, in rev-vdW-DF2, optB88-vdW, BEEF-vdW (3 atoms): 410 s on 8 vCPUs (AMD EPYC).", "single points of a molecule in VASP, in r²SCAN+rVV10 (3 atoms): 295 s on 8 vCPUs (AMD EPYC).", "search over packings with the learned potential PET-MAD-S and D3 (81 atoms): 773 s on 16 vCPUs (AMD EPYC).", "rev-vdW-DF2 relaxation in VASP, with the learned potential PET-MAD-S choosing the steps, 11 runs (66 to 184 atoms): 589 to 32,490 s each on 32 vCPUs (AMD EPYC, Intel Xeon).", "rev-vdW-DF2 relaxation in VASP, with the learned potential PET-MAD-S choosing the steps, 2 runs (22 atoms): 373 to 554 s each on 16 vCPUs (AMD EPYC).", "single points in VASP, in rev-vdW-DF2, optB88-vdW, BEEF-vdW, 3 runs (66 to 184 atoms): 566 to 1,317 s each on 32 vCPUs (AMD EPYC, Intel Xeon).", "single points in VASP, in r²SCAN+rVV10, 4 runs (22 to 184 atoms): 746 to 2,536 s each on 32 vCPUs (AMD EPYC).", "single points in VASP, in rev-vdW-DF2, with spin, 2 runs (81 to 184 atoms): 506 to 1,856 s each on 32 vCPUs (AMD EPYC).", "single points in VASP, in rev-vdW-DF2, optB88-vdW, BEEF-vdW (22 atoms): 585 s on 16 vCPUs (AMD EPYC).", "search over packings with the learned potential PET-MAD-S and D3 (184 atoms): 2,453 s on 32 vCPUs (AMD EPYC)."]}